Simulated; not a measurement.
{"property": "nucleation of a metal on a surface: a small cluster, flat against heaped", "metal": "In", "atoms": 4, "substrate": "bare RuAl(110)", "series": ["In clusters on bare RuAl(110), by the number of atoms", "Clusters of 4 atoms on bare RuAl(110), by the metal", "Clusters of 4 In atoms, by the substrate"], "slab": "The slab was cut from the bulk crystal, with 4 atomic layers. The lowest 2 are held at the bulk's places. Its cell has 64 atoms. In r²SCAN+rVV10 this slab is slightly lower with weak magnetic moments, which may be an artefact of the functional.", "method": "Plane-wave PAW DFT, with a dipole correction, a 3×3 k-mesh and 0.15 eV of Gaussian smearing, from which the energies are extrapolated to none. PBEsol (cutoff 420 eV) chose the structures. r²SCAN+rVV10 (450 eV) and RPBE (420 eV) relaxed those again wherever they give a value, with no wider search. All are on r²SCAN+rVV10's lattice. In the DFT code each final energy had a search for lower electronic states with collinear spins, which doesn't try every magnetic order. There is no spin–orbit, zero-point or thermal term, and no vibrations were calculated. The free atom is in each method's lowest state, which needn't be the real atom's.", "search": "The learned potentials PET-MAD-S v1.6.0 and PET-OMat-S v1.0.0 (with D3) and a third one relaxed 466 random, grown and altered starts, and any that split or came within 4.3 Å of its periodic image was dropped. PBEsol at 420 eV on a 2×2 k-mesh shifted off Γ began to relax 10 of their low structures, and went on with 3, of which 2 had the full settings. A potential also chose some of the relaxations' steps, but every structure here ends on DFT's own forces (at most 0.06 eV/Å, or 0.08 in the other relaxed methods).", "definitions": "A cluster is heaped if an atom sits on top of others, or stands over 1.2 Å above one and clearly further from the slab, so an upright one counts. Any other is called flat, and can be tilted, puckered or even three-dimensional. Either may be a saddle. One under which a bond of the slab has parted counts apart, as reacted. Reactions, alloying and defects weren't searched for. But for their difference, the energies are of the lower of flat and heaped, and a positive binding is a gain.", "known_errors": "This method missed our own marks against measurements. In r²SCAN+rVV10, dimers' binding on metals had a median error of 47% (0.09 eV; always guessing the measured median gives 34%), too strong in 6 of 14, with the right sign in 10 of 11 changes over 0.1 eV. Lone atoms' binding, nearly all on metals, had a median error of 26% (0.53 eV; always guessing the measured median gives 15%), too strong in 21 of 26, with the right sign in 48 of 62 changes over 0.1 eV. Whether the flat cluster of six is the lower gave the observed wetting in 50 of 59 pairs, and wrongly said 'wets' in 9 and 'does not wet' in 0, while guessing that metals alone are wetted gets 50. No nitride, silica or passivated face was among these. A search of twice the effort from another seed, on 25 random pairs of this sort, ended over 0.1 eV lower for 8 of 129 structures and as much higher for 1 (by at most 1.2 eV, or 11% of that one's binding against free atoms). It found 6 forms that the first hadn't, and missed 3. With a denser mesh (and a metal one layer thicker) or a wider sheet, the binding per atom of 12 clusters of four against free atoms moved by at most 0.09 eV (2%). Heaped less flat moved by at most 0.11 eV (10% of its mean size), but for one case whose new search missed the lowest heap, by 2.0 eV.", "doubts": ["Some of these results are doubtful; see the notes after them."], "energies_eV": {"heaped less flat, for the whole cluster (positive if flat is lower)": {"PBEsol": 0.8, "r²SCAN+rVV10": 0.86, "RPBE": 0.65}, "binding per atom, against lone adatoms": {"PBEsol": -0.06, "r²SCAN+rVV10": -0.04, "RPBE": -0.06}, "binding of the last atom, against a lone adatom": {"PBEsol": -0.29, "r²SCAN+rVV10": -0.29, "RPBE": -0.22}, "binding per atom, against free atoms": {"PBEsol": 3.49, "r²SCAN+rVV10": 3.48, "RPBE": 2.64}, "binding against two clusters, of 2 and 2 atoms": {"PBEsol": -0.3, "r²SCAN+rVV10": -0.3, "RPBE": -0.25}}, "agreement_on_the_sign": {"heaped less flat, for the whole cluster (positive if flat is lower)": "all 3 methods agree", "binding per atom, against lone adatoms": "too close to tell, as a value is within 0.04 eV of zero"}, "structures_in_PBEsol": {"surface_cell_ang": [[11.91, 0.0], [-5.95, 8.42]], "flat": {"shape": "planar", "raised_atoms": 0, "distances_between_neighbours_ang": [3.1, 3.3, 3.3, 3.3, 3.3], "each_atom's_nearest_in_the_slab_ang": ["Ru 2.65, Ru 2.79", "Ru 2.66, Al 3.01, Al 3.01", "Ru 2.65, Ru 2.79", "Ru 2.66, Al 3.01, Al 3.01"], "heights_over_the_clean_slab's_highest_atom_but_H_ang": [2.24, 2.39, 2.24, 2.39], "largest_move_of_a_slab_atom_but_H_ang": 0.1, "bader_charge_e": 0.7, "atoms'_Hirshfeld_moments_muB": [0.0, 0.0, 0.0, 0.0], "moment_of_the_cell_muB": 0.0, "work_function_eV": 4.32, "binding_within_the_cluster_lifted_off_and_frozen_eV": 5.12, "binding_of_that_frozen_cluster_to_the_slab_eV": 8.85, "distance_to_its_periodic_image_ang": 6.5, "atoms_from_its_middle_ang": ["In -1.55 0.00 -0.08", "In 0.00 -2.91 0.08", "In 1.55 0.00 -0.08", "In 0.00 2.91 0.08"], "nearest_slab_atoms_ang": ["Ru -3.04 0.00 -2.27", "Ru 3.04 0.00 -2.27", "Ru 0.00 4.18 -2.26", "Ru 0.00 -4.18 -2.26", "Ru 0.00 0.00 -2.39", "Al 1.52 2.10 -2.39", "Al 1.53 -2.10 -2.39", "Al -1.53 -2.10 -2.38", "Al -1.53 2.10 -2.39"]}, "heaped": {"shape": "three-dimensional", "raised_atoms": 1, "distances_between_neighbours_ang": [2.89, 2.89, 3.01, 3.52, 3.52, 3.58], "each_atom's_nearest_in_the_slab_ang": ["Ru 2.59, Ru 2.78", "Ru 2.59, Ru 2.78", "Ru 4.34", "Ru 2.61"], "heights_over_the_clean_slab's_highest_atom_but_H_ang": [2.23, 2.23, 4.36, 2.38], "largest_move_of_a_slab_atom_but_H_ang": 0.13, "bader_charge_e": 0.65, "atoms'_Hirshfeld_moments_muB": [0.0, 0.0, 0.0, 0.0], "moment_of_the_cell_muB": 0.0, "work_function_eV": 4.24, "binding_within_the_cluster_lifted_off_and_frozen_eV": 5.09, "binding_of_that_frozen_cluster_to_the_slab_eV": 8.07, "distance_to_its_periodic_image_ang": 6.8, "atoms_from_its_middle_ang": ["In -1.79 0.95 -0.57", "In 1.79 0.95 -0.57", "In 0.00 0.18 1.56", "In 0.00 -2.08 -0.42"], "nearest_slab_atoms_ang": ["Ru -3.07 1.00 -2.82", "Ru 3.09 1.00 -2.81", "Ru 0.01 -3.20 -2.77", "Ru 0.00 1.00 -2.70", "Al -1.51 -1.10 -2.86", "Al 1.52 -1.10 -2.85", "Al -1.51 3.10 -2.81", "Al 1.52 3.09 -2.81"]}}, "lone_adatom": {"binding_against_the_free_atom_eV": {"PBEsol": 3.56, "r²SCAN+rVV10": 3.52, "RPBE": 2.7}, "in_PBEsol": {"each_atom's_nearest_in_the_slab_ang": ["Ru 2.66, Ru 2.66, Al 3.05, Al 3.05"], "heights_over_the_clean_slab's_highest_atom_but_H_ang": [2.17], "largest_move_of_a_slab_atom_but_H_ang": 0.07, "bader_charge_e": 0.29, "atoms'_Hirshfeld_moments_muB": [0.0], "moment_of_the_cell_muB": 0.0, "work_function_eV": 4.5}}, "free_atom's_unpaired_electrons": {"PBEsol": 1.0, "r²SCAN+rVV10": 1.0, "RPBE": 1.0}, "clean_slab_in_PBEsol": {"work_function_eV": 4.78}, "other_runs": "Those of the lone adatom, the clean slab and the other references are in this pair's record of two atoms, and each smaller cluster's in its own.", "notes_on_the_results": {"doubts": ["With 4 In a learned potential gave a lower structure that came too near its periodic image, such as an endless chain, so a larger cell may hold a lower and longer shape.", "The program questioned the state or energy of the lone adatom in r²SCAN+rVV10 (unconfirmed_state), the flat cluster of 3 in r²SCAN+rVV10 (unconfirmed_state), the heaped cluster of 3 in r²SCAN+rVV10 (unconfirmed_state) and the clean slab in r²SCAN+rVV10 (lower_energy_magnetic_state).", "The clean slab is magnetic in r²SCAN+rVV10, which may be an artefact, and the energies there include whatever of that magnetism the metal quenches."]}, "run_times": ["relaxations with a learned potential, and not DFT, 4 runs (68 atoms): 1 to 17 s each on one shared H100.", "search for a cluster's structures on the learned potential PET-MAD-S v1.6.0 (68 atoms): 280 s on 8 vCPUs (Intel Xeon).", "search for a cluster's structures on the learned potential PET-OMat-S v1.0.0 (68 atoms): 219 s on 8 vCPUs (Intel Xeon).", "PBEsol points of a first look at a cluster, in the DFT code, 5 runs (68 atoms): 10 to 12 s each on one H100.", "PBEsol points of a first look at a cluster (first steps chosen on PET-MAD-S v1.6.0, corrected to them), in the DFT code, 3 runs (68 atoms): 17 to 22 s each on one H100.", "PBEsol points of a first look at a cluster (first steps chosen on PET-OMat-S v1.0.0, corrected to them), in the DFT code, 2 runs (68 atoms): 16 to 20 s each on one H100.", "PBEsol points that relax a cluster (first steps chosen on PET-MAD-S v1.6.0, corrected to them), in the DFT code (68 atoms): 25 s on one H100.", "PBEsol points that relax a cluster, with the search for lower states, in the DFT code (68 atoms): 26 s on one H100.", "PBEsol points that relax a cluster, with the search for lower states (first steps chosen on PET-MAD-S v1.6.0, corrected to them), in the DFT code (68 atoms): 24 s on one H100.", "r²SCAN+rVV10 points that relax a cluster, with the search for lower states, in the DFT code (68 atoms): 31 s on one H100.", "RPBE points that relax a cluster, with the search for lower states, in the DFT code (68 atoms): 23 s on one H100.", "PBEsol single points of a cluster lifted off its slab, with the search for lower states, in the DFT code, 2 runs (4 atoms): 9 s each on one H100.", "r²SCAN+rVV10 points that relax a cluster, with the search for lower states (first steps chosen on PET-MAD-S v1.6.0, corrected to them), in the DFT code (68 atoms): 37 s on one H100.", "RPBE points that relax a cluster, with the search for lower states (first steps chosen on PET-MAD-S v1.6.0, corrected to them), in the DFT code (68 atoms): 27 s on one H100."]}